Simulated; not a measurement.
{"film": "amorphous Ga₂O₃", "defect": "an added N₂ molecule", "series": "N₂ molecules in amorphous Ga₂O₃, from site to site", "method": "Plane-wave PAW DFT in our DFT code, at the one k-point (¼, ¼, ¼) and at the film's own fixed lattice. r²SCAN found the structures, with the middle of a smooth cutoff at 330 eV in the searches and then at 540 eV. HSE06, DD-PBE0 and HISS are single points at those structures, at 510 eV. DD-PBE0 has 1/ε∞ = 0.307 of exact exchange, by the film's calculated ε∞, and HISS is a double range-separated hybrid. An even number of electrons was relaxed without spin, and then tested for a lower magnetic state in r²SCAN, but not in the hybrids. \"HSE06, relaxed\" is no single point, but has each structure converged again in HSE06. At each charge DFT relaxed starting structures about the site. Where a first round of those gave a form of the wanted sort, with an even number of electrons, a learned potential proposed more. The lowest form of that sort was taken, which needn't be the lowest in the cell. Where hops were searched, it then settled, step by step, into any lower minimum that it reaches with its charge kept, either over less than 0.2 eV or, if that minimum is no hop away, by a way no higher than its lowest hop. The film wasn't annealed about it. Only whole, neutral N₂ was searched. The first starts lay within about 3.5 Å of the chosen O, and were followed wherever they relaxed to. No dispersion correction was added, which would lower a molecule's energy in the film. Its turning and rattling are treated as harmonic vibrations, which is crude in a wide void. A formation energy counts from the free molecule at rest. The edges are from a 2×2×2 mesh through Γ. Electrons that spread over more than a quarter of the atoms are the band's, and give no value. Atoms' charges and spins, lengths and harmonic wavenumbers are r²SCAN's, the last with all but the defect's own atoms held. A free energy adds the ideal gases, those atoms' modes and an O₂'s spin states, less the chosen O's three modes for each O of the film that those atoms include or replace, and no other change in the film's vibrations or edges. To see whether the glass itself had relaxed, each of r²SCAN's forms was undone and relaxed, which can miss a gain. A form one hop away wasn't, and may include one. It's the end of a hop that was recorded, and others may end lower. In, Ga and Zn count as bonded to O, F or N within 2.65, 2.35 and 2.5 Å, and to Cl within 0.35 more. Two anions are bonded within 2.1 Å, or 2.3 with Cl. A metal's count of O leaves out an added O₂. Its bond to O is broken or made if it passes that length by 0.15 Å on both sides. Coordinates are in Å from the middle of the defect's anions, or from the O that has most of a lone hole, as are a form's distances to the chosen site and to other forms. The film's change leaves out any atom that is added or taken out, with its bonds.", "film's_making": "The film is modelled by 8 cubic, periodic and stoichiometric cells of 180 atoms, with no surface and no hydrogen of their own. A learned potential cooled each from a melt, at 10 K/ps from 1,900 to 700 K, at no pressure. r²SCAN relaxed the cells to zero pressure, though a cube keeps a shear stress of about 1 GPa, and aged them: it put a vacancy (neutral, and +2) or a proton at each O, or a hydride beside each metal atom, relaxed, undid that and relaxed again, and kept any form that was over 0.04 eV lower with no O–O or metal–metal bond. A wider search can still find lower ones. A sputtered or ALD film isn't made so, and its structure may differ.", "known_errors": "At 30 sites of ten such defects in three compositions, r²SCAN's search was repeated with up to twice the starts and other random shakes. Of their 55 forms, 51 kept their energy within 0.05 eV. The other four differed by 0.3 to 0.5 eV (20 to 35% of r²SCAN's mean gap), two each way, so a search can miss a lower form. In cells four times as large, relaxed again in r²SCAN at the lower cutoff and with no new search, 55 formation energies moved by 0.13 eV, and 39 levels by 0.12 (root mean squares; both about 9% of that gap). Those of charged added O, of two holes and of two trapped electrons moved by up to 0.5. At the same structures, 16 r²SCAN levels differed in VASP by 0.04 eV, and 47 formation energies by 0.08 (root mean squares; 3 and 6% of that gap).", "lab_check": "No energy or level of this defect in an amorphous film was compared with a measurement, so those and their trends with composition are unchecked.", "cell": {"atoms": "Ga72 O108", "side_Å": 12.74, "film's_density_g/cm³": 5.26}, "site": "cell 3, site 82, an O that was chosen beside its cell's widest void", "cell's_gap_eV": {"r²SCAN": 2.41, "HSE06": 3.58, "DD-PBE0": 4.88, "HISS": 4.64, "HSE06, relaxed": 3.61}, "charges": [{"charge": "0", "starting_structures": "27", "it_is": "an N₂ molecule", "bonds": ["N–N at 1.097 Å"], "its_anions": [{"atom": "N", "its_metals_(and_how_many_O_each_has)": "none", "Bader_charge_e": -0.03}, {"atom": "N", "its_metals_(and_how_many_O_each_has)": "none", "Bader_charge_e": -0.07}], "from_the_chosen_site_Å": 2.55, "film's_change": {"furthest_move": "O by 0.55 Å", "move_over_0.5_Å": "1 O", "bonds_broken": "2 Ga–O", "bonds_made": "1 Ga–O"}, "its_own_atoms'_wavenumbers_cm⁻¹": [2357, 322, 274, 246, 179, 131], "formation_energy_eV": {"r²SCAN": 1.72, "HSE06": 2.06, "DD-PBE0": 1.98, "HISS": 1.84, "HSE06, relaxed": 2.05}, "to_add_for_a_free_energy_eV": {"against": "1 bar of N₂", "100 °C": 0.63}}], "note_on_the_runs": "A run of rough relaxations has up to four, with the time of all and the steps of the longest.", "run_times": ["rough r²SCAN relaxations of a search, in our DFT code, 8 runs (180 to 182 atoms): 110 to 3,665 s each on 4 vCPUs (AMD EPYC, Intel Xeon).", "relaxations with a learned potential, and not DFT (182 atoms): 10 s on one shared H100.", "r²SCAN relaxation and single point, in our DFT code, 2 runs (180 to 182 atoms): 239 to 386 s each on 8 vCPUs (AMD EPYC, Intel Xeon).", "single points in HSE06, DD-PBE0, HISS, with the search for lower states, in our DFT code (182 atoms): 42 s on one H100.", "HSE06 relaxation and single point, in our DFT code (182 atoms): 32 s on one H100.", "r²SCAN force constants by finite differences, in our DFT code, 2 runs (180 to 182 atoms): 322 to 497 s each on 8 vCPUs (AMD EPYC).", "the molecule N₂ in each method, with its modes, in our DFT code (2 atoms): 323 s on 8 vCPUs (Intel Xeon).", "rough r²SCAN relaxations of a search, in our DFT code (180 atoms): 42 s on 8 vCPUs (AMD EPYC).", "single points in HSE06, DD-PBE0, HISS, with the search for lower states, in our DFT code (180 atoms): 44 s on one H200.", "HSE06 relaxation and single point, in our DFT code (180 atoms): 22 s on one H200.", "single points in r²SCAN, HSE06, DD-PBE0, HISS, with the search for lower states, in our DFT code (180 atoms): 117 s on one H200.", "single points in HSE06, with the search for lower states, in our DFT code (180 atoms): 40 s on one H200."]}